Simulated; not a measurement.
{"formula": "Sr2BN2H", "space_group": "Pnma", "property": "Bader charges", "method": {"name": "r²SCAN, with Bader's analysis of the density", "program": "our DFT code", "known_error": "In our tests on over 100 crystals, our DFT code's and VASP's mean charges of an element differed by 0.01 e in the median, and by about 0.3 e at most, in perchlorates, where our DFT code's match a calculation with all the electrons."}, "notes": ["A Bader charge is not an oxidation state: in a salt it's usually smaller, and in an alloy it also counts how the atoms share the space.", "Our own script averages the atoms' charges, and gives any maximum of the density on a bond between two like atoms of a non-metal or metalloid to those atoms.", "The remaining notes are on the crystal's structure and ground state.", "The gap in r²SCAN is typically 20 to 30% too narrow, by our tests."], "values": {"mean_charges_e": {"Sr": 1.54, "B": 2.07, "N": -2.2, "H": -0.76}, "mean_basin_volumes_Å3": {"Sr": 18.4, "B": 3.8, "N": 21.9, "H": 14.2}}, "structure": {"cell": {"a": 9.897, "b": 3.913, "c": 10.193}, "sites": [["Sr", "4c", 0.0275, 0.25, 0.1609], ["Sr", "4c", 0.1784, 0.25, 0.5176], ["B", "4c", 0.2272, 0.25, 0.8262], ["N", "4c", 0.1458, 0.25, 0.9323], ["N", "4c", 0.3165, 0.25, 0.7287], ["H", "4c", 0.4535, 0.25, 0.0999]], "relaxed_in": "r²SCAN", "starting_structure": "a guess, made by putting other elements into another crystal's structure, and relaxing or resizing it with learned potentials"}, "ground_state": {"method": "r²SCAN", "program": "our DFT code", "energy_above_hull_meV_per_atom": 0, "magnetic_order": "none"}, "run_times": {"this_property": ["Our DFT code, r²SCAN single point with Bader charges (24 atoms, 96 k-points): 49 s on 4 vCPUs (Intel Xeon)."]}}